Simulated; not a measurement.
{"material": "Pna2₁ BeSiN₂(010) on R-3m La₂GeI₂(0001)", "family": "junctions of semiconductors and insulators", "design": {"substrate": "La2GeI2", "film": "BeSiN2", "fit": 1}, "method": "One abrupt interface between two stoichiometric slabs in vacuum, at 0 K, with the film strained to the substrate. Indices are on the axes of each space group's standard setting. Each crystal was relaxed beforehand in r²SCAN+rVV10 in VASP. The learned potential PET-MAD ranked its faces and endings, and with D3 chose the arrangement, and but for magnetic metals and some other magnets set the film's thinning and inner displacements and each slab's far face, which DFT holds as they are. r²SCAN+rVV10 in our DFT code (PAW, 480 eV, dipole correction) relaxed up to 6 Å on each side of the interface, and the same atoms of each slab alone, for up to three pairs of endings. The values are those of the pair with the highest work of separation less the cost of its two cuts, which is the potential's less what the bare slabs gain in DFT. Band edges are those of the unstrained bulk crystals in HSE06, plus any spin–orbit shift from r²SCAN in VASP, lined up by the atoms' potentials in each slab's middle, and followed to the interface along any field there.", "check_against_measurements": {"summary": "The valence offsets were compared with published measurements on 103 pairs, whatever face was measured, and the conduction offsets on 40, many of them derived from measured gaps. They were 0.91 and 0.93 eV off (root mean square). Half of the valence offsets were within 0.38 eV, but 19 missed by over 1 eV, and the worst by 3.9 eV. Sorted afterwards, those with a face that is said to be made neutral by a partly filled plane, or with a warning of a field, did no better than predicting no change, and those with a gap of over 6 eV were about 1.2 eV off. The work and the dipole are unchecked. About a fifth of the library was added after this comparison: most of its magnets, ordered alloys and semimetals, every crystal of over 24 atoms, and those with Pr, Nd or a noble gas.", "properties": {"valence offset": {"bar": "missed, with a mean error in a change of 0.92 eV, against a bar of 0.35 and 1.76 for predicting no change", "least_change_taken_as_resolved": "0.95 eV"}, "conduction offset": {"bar": "missed, with a mean error in a change of 0.70 eV, against a bar of 0.35 and 1.42 for predicting no change", "least_change_taken_as_resolved": "0.95 eV"}}}, "known_limit": "Our DFT code often warns that a k-mesh, which is shifted off Γ, lacks the crystal's symmetry. For 107 bulk crystals with that warning, the HSE06 gaps were within 0.1 eV of VASP's. Its effect on the slabs is untested.", "warnings": ["Nothing tests how far the two crystals would react in time, or whether this interface could be grown. Other faces, endings or oxygen contents can give very different values."], "substrate": {"formula": "La2GeI2", "space_group": "R-3m", "lattice_lengths_A": [4.477, 4.477, 32.445], "face": "(0001)", "cells_in_the_ending": 1, "outer_planes_before_relaxing": "I, La at 2.1 Å", "on_the_relaxed_bare_face": "each element's outermost atom lies at a depth of 0.0 Å for I, 2.1 Å for La and 3.8 Å for Ge", "hse06_gap_eV": 0.64, "r2scan_rvv10_gap_without_spin_orbit_coupling_eV": 0.61, "spin_orbit_coupling_included": true, "bare_ionisation_energy_eV": 5.11, "bare_electron_affinity_eV": 4.47}, "film": {"formula": "BeSiN2", "space_group": "Pna2_1", "lattice_lengths_A": [4.969, 5.739, 4.672], "face": "(010)", "cells_in_the_ending": 1, "outer_planes_before_relaxing": "BeSiN₂, BeSiN₂ at 1.5 Å, BeSiN₂ at 2.9 Å", "on_the_relaxed_bare_face": "each element's outermost atom lies at a depth of 0.0 Å for N, 0.2 Å for Be and 0.2 Å for Si", "note": "The lattice lengths are the unstrained crystal's, and the bare levels the strained film's.", "hse06_gap_eV": 6.5, "r2scan_rvv10_gap_without_spin_orbit_coupling_eV": 5.76, "spin_orbit_coupling_included": false, "bare_ionisation_energy_eV": 7.68, "bare_electron_affinity_eV": 1.18}, "fit": "3 cells of BeSiN₂(010) on 4 of La₂GeI₂(0001), with [001] along [1-210], in 69.4 Å² and 204 atoms; the film is strained by +4.0% and −4.2% in the plane and +0.1% along its normal", "values": {"valence_offset_eV": -2.47, "conduction_offset_eV": 3.39, "work_of_separation_J_per_m2": 0.23, "shortest_distance_across_A": 3.33, "interface_dipole_eV": 0.1, "alignment": "straddling (type I), with the lower conduction edge in La₂GeI₂ and the higher valence edge in La₂GeI₂"}, "standard_errors": {"interface_dipole_eV": 0.01, "shortest_distance_across_A": 0.03}, "definitions": {"valence_offset_eV": "The film's valence edge less the substrate's.", "conduction_offset_eV": "The film's conduction edge less the substrate's.", "work_of_separation_J_per_m2": "The energy to part the interface into two relaxed slabs, with the film still strained.", "shortest_distance_across_A": "The shortest distance between an atom of the substrate and one of the film.", "interface_dipole_eV": "How far joining raises the film's levels against the substrate's, from where a common vacuum level puts them.", "standard_errors": "Rough allowances for tied endings, a field in a slab, charge in r²SCAN's bands or a semimetal's gap on the k-mesh. They aren't statistical, and leave out the method's own error."}, "search": ["the learned potential PET-MAD, with D3's dispersion, relaxed 32 placings of 2 pairs of endings, and has a work of separation of 0.22 J/m² for this one", "La₂GeI₂ ends, before relaxing and in one cell of its face, in I, La at 2.1 Å", "BeSiN₂ ends, before relaxing and in one cell of its face, in BeSiN₂, BeSiN₂ at 1.5 Å, BeSiN₂ at 2.9 Å"], "other_endings": ["in the same DFT with BeSiN₂ ending in another arrangement of the same planes, which ranks 0.01 J/m² behind: valence offset −2.47 eV, conduction offset +3.40 eV, dipole +0.12 eV and work of separation 0.24 J/m², with a bare ionisation energy of 7.69 eV for BeSiN₂ and Si–I nearest across (its joined cell's furthest atom, of Be, moved 0.35 Å)", "another pair of endings ties with the first, in this ranking or in the potential's alone, so its values could have come first"], "bonding": "shortest distance across 3.33 Å (N–I, the film's atom first); contacts within 1.17 times their covalent radii and 0.7 Å of both atoms' shortest: none", "structure": {"cell_A": [[4.477, 0.0, 0.0], [0.0, 15.509, 0.0], [0.0, 0.0, 61.44]], "symbols": "I La Ge La I I La Ge La I I La Ge La I I La Ge La I I La Ge La I I La Ge La I I La Ge La I I La Ge La I I La Ge La I I La Ge La I I La Ge La I I La Ge La I N Be Si N N Si Be N N Be Si N N Si Be N N Be Si N N Si Be N N Be Si N N Si Be N N Be Si N N Si Be N N Be Si N N Si Be N N Be Si N N Si Be N N Be Si N N Si Be N N Be Si N N Si Be N N Be Si N N Si Be N N Be Si N N Si Be N N Be Si N N Si Be N N Be Si N N Si Be N N Be Si N N Si Be N N Be Si N N Si Be N N Be Si N N Si Be N N Be Si N N Si Be N N Be Si N N Si Be N", "substrate_atoms": 60, "positions_from_the_learned_potential_A": [[2.24, 3.88, 6.69], [2.24, 1.29, 8.76], [4.48, 2.59, 10.43], [2.24, 3.88, 12.12], [2.24, 1.29, 14.18], [4.48, 2.58, 17.52], [0.0, 0.0, 19.58], [2.24, 1.29, 21.26], [4.48, 2.58, 22.93], [0.0, 0.0, 25.0], [2.24, 1.29, 28.34], [0.0, 2.58, 30.4], [4.48, 0.01, 32.07], [2.24, 1.3, 33.77], [0.01, 2.6, 35.85], [4.48, 7.76, 6.69], [4.48, 5.17, 8.76], [2.24, 6.47, 10.43], [4.48, 7.75, 12.12], [0.0, 5.17, 14.18], [2.24, 6.46, 17.52], [2.24, 3.88, 19.58], [0.0, 5.17, 21.26], [2.24, 6.46, 22.93], [2.24, 3.88, 25.0], [4.48, 5.17, 28.34], [2.24, 6.46, 30.4], [2.23, 3.89, 32.09], [4.47, 5.17, 33.79], [2.21, 6.48, 35.89], [2.24, 11.64, 6.69], [2.24, 9.05, 8.76], [4.48, 10.34, 10.43], [2.24, 11.63, 12.12], [2.24, 9.05, 14.18], [4.48, 10.34, 17.52], [0.0, 7.75, 19.58], [2.24, 9.05, 21.26], [4.48, 10.34, 22.93], [0.0, 7.75, 25.0], [2.24, 9.05, 28.34], [0.0, 10.34, 30.4], [4.47, 7.74, 32.07], [2.24, 9.04, 33.75], [0.01, 10.33, 35.75], [4.48, 0.01, 6.69], [4.48, 12.93, 8.76], [2.24, 14.22, 10.43], [4.48, 15.51, 12.12], [0.0, 12.92, 14.18], [2.24, 14.22, 17.52], [2.24, 11.63, 19.58], [0.0, 12.92, 21.26], [2.24, 14.22, 22.93], [2.24, 11.63, 25.0], [4.48, 12.92, 28.34], [2.24, 14.22, 30.4], [2.24, 11.62, 32.05], [0.0, 12.92, 33.73], [2.24, 14.19, 35.74], [2.12, 6.85, 54.75], [3.67, 7.0, 54.54], [1.47, 8.32, 54.5], [4.32, 8.55, 54.69], [2.07, 4.28, 53.36], [3.8, 4.31, 53.34], [1.54, 5.97, 53.42], [4.3, 5.98, 53.31], [4.29, 8.57, 51.9], [1.53, 8.6, 51.84], [3.79, 6.89, 51.89], [2.07, 6.85, 51.86], [4.31, 6.03, 50.47], [1.56, 5.99, 50.45], [3.77, 4.28, 50.46], [2.05, 4.31, 50.44], [2.06, 6.9, 49.04], [3.78, 6.86, 49.02], [1.55, 8.57, 49.04], [4.31, 8.62, 49.01], [2.07, 4.26, 47.61], [3.79, 4.31, 47.57], [1.53, 6.02, 47.6], [4.29, 5.98, 47.57], [4.3, 8.57, 46.17], [1.53, 8.6, 46.15], [3.79, 6.9, 46.17], [2.07, 6.84, 46.14], [4.31, 6.04, 44.75], [1.56, 5.99, 44.7], [3.77, 4.28, 44.72], [2.05, 4.31, 44.69], [2.06, 6.9, 43.3], [3.78, 6.86, 43.29], [1.55, 8.58, 43.3], [4.3, 8.61, 43.27], [2.07, 4.27, 41.88], [3.79, 4.31, 41.86], [1.53, 6.02, 41.9], [4.3, 5.99, 41.84], [4.3, 8.56, 40.43], [1.54, 8.56, 40.32], [3.8, 6.89, 40.4], [2.07, 6.86, 40.36], [4.32, 5.95, 39.05], [1.48, 5.74, 39.21], [3.67, 4.42, 39.21], [2.12, 4.25, 38.98], [2.12, 1.68, 54.75], [3.67, 1.83, 54.54], [1.47, 3.15, 54.5], [4.32, 3.38, 54.69], [2.07, 14.62, 53.36], [3.8, 14.65, 53.34], [1.54, 0.8, 53.42], [4.3, 0.81, 53.31], [4.29, 3.4, 51.9], [1.53, 3.43, 51.84], [3.79, 1.72, 51.89], [2.07, 1.68, 51.86], [4.31, 0.86, 50.47], [1.56, 0.82, 50.45], [3.77, 14.62, 50.46], [2.05, 14.65, 50.44], [2.06, 1.73, 49.04], [3.78, 1.69, 49.02], [1.55, 3.4, 49.04], [4.31, 3.45, 49.01], [2.07, 14.6, 47.61], [3.79, 14.64, 47.57], [1.53, 0.85, 47.6], [4.29, 0.81, 47.57], [4.3, 3.4, 46.17], [1.53, 3.43, 46.15], [3.79, 1.73, 46.17], [2.07, 1.67, 46.14], [4.31, 0.87, 44.75], [1.56, 0.82, 44.7], [3.77, 14.62, 44.72], [2.05, 14.65, 44.69], [2.07, 1.74, 43.31], [3.78, 1.7, 43.3], [1.55, 3.41, 43.3], [4.31, 3.45, 43.27], [2.07, 14.61, 41.89], [3.79, 14.65, 41.87], [1.53, 0.85, 41.92], [4.29, 0.82, 41.85], [4.3, 3.39, 40.44], [1.54, 3.4, 40.32], [3.8, 1.73, 40.42], [2.07, 1.7, 40.39], [4.32, 0.78, 39.06], [1.47, 0.56, 39.27], [3.67, 14.76, 39.24], [2.12, 14.6, 39.02], [2.12, 12.02, 54.75], [3.67, 12.17, 54.54], [1.47, 13.49, 54.5], [4.32, 13.71, 54.69], [2.07, 9.45, 53.36], [3.8, 9.48, 53.34], [1.54, 11.14, 53.42], [4.3, 11.15, 53.31], [4.29, 13.74, 51.9], [1.53, 13.77, 51.84], [3.79, 12.06, 51.89], [2.07, 12.02, 51.86], [4.31, 11.2, 50.47], [1.56, 11.16, 50.45], [3.77, 9.45, 50.46], [2.05, 9.48, 50.44], [2.06, 12.07, 49.04], [3.78, 12.03, 49.02], [1.55, 13.74, 49.04], [4.31, 13.79, 49.01], [2.07, 9.43, 47.61], [3.79, 9.48, 47.57], [1.53, 11.19, 47.6], [4.29, 11.15, 47.57], [4.3, 13.74, 46.17], [1.53, 13.77, 46.15], [3.79, 12.07, 46.17], [2.07, 12.01, 46.14], [4.31, 11.21, 44.75], [1.56, 11.16, 44.7], [3.77, 9.45, 44.72], [2.05, 9.48, 44.69], [2.06, 12.07, 43.31], [3.78, 12.03, 43.3], [1.55, 13.75, 43.3], [4.3, 13.78, 43.28], [2.07, 9.44, 41.88], [3.79, 9.47, 41.86], [1.53, 11.18, 41.92], [4.3, 11.15, 41.86], [4.3, 13.73, 40.45], [1.54, 13.73, 40.35], [3.8, 12.06, 40.43], [2.07, 12.04, 40.39], [4.32, 11.14, 39.08], [1.47, 10.9, 39.26], [3.67, 9.59, 39.22], [2.12, 9.44, 38.98]], "relaxed_positions_A": [[2.24, 3.88, 6.69], [2.24, 1.29, 8.76], [4.48, 2.59, 10.43], [2.24, 3.88, 12.12], [2.24, 1.29, 14.18], [4.48, 2.58, 17.52], [0.0, 0.0, 19.58], [2.24, 1.29, 21.26], [4.48, 2.58, 22.93], [0.0, 0.0, 25.0], [2.24, 1.29, 28.34], [0.0, 2.58, 30.4], [4.48, 0.01, 32.07], [2.24, 1.31, 33.77], [0.0, 2.61, 35.85], [4.48, 7.76, 6.69], [4.48, 5.17, 8.76], [2.24, 6.47, 10.43], [4.48, 7.75, 12.12], [0.0, 5.17, 14.18], [2.24, 6.46, 17.52], [2.24, 3.88, 19.58], [0.0, 5.17, 21.26], [2.24, 6.46, 22.93], [2.24, 3.88, 25.0], [4.48, 5.17, 28.34], [2.24, 6.46, 30.4], [2.23, 3.89, 32.1], [4.47, 5.18, 33.78], [2.22, 6.5, 35.88], [2.24, 11.64, 6.69], [2.24, 9.05, 8.76], [4.48, 10.34, 10.43], [2.24, 11.63, 12.12], [2.24, 9.05, 14.18], [4.48, 10.34, 17.52], [0.0, 7.75, 19.58], [2.24, 9.05, 21.26], [4.48, 10.34, 22.93], [0.0, 7.75, 25.0], [2.24, 9.05, 28.34], [0.0, 10.34, 30.4], [4.47, 7.74, 32.08], [2.23, 9.04, 33.74], [-0.01, 10.32, 35.74], [4.48, 0.01, 6.69], [4.48, 12.93, 8.76], [2.24, 14.22, 10.43], [4.48, 15.51, 12.12], [0.0, 12.92, 14.18], [2.24, 14.22, 17.52], [2.24, 11.63, 19.58], [0.0, 12.92, 21.26], [2.24, 14.22, 22.93], [2.24, 11.63, 25.0], [4.48, 12.92, 28.34], [2.24, 14.22, 30.4], [2.24, 11.62, 32.05], [0.0, 12.92, 33.72], [2.24, 14.18, 35.73], [2.13, 6.85, 54.78], [3.67, 7.0, 54.56], [1.47, 8.32, 54.53], [4.32, 8.55, 54.71], [2.07, 4.28, 53.39], [3.8, 4.31, 53.36], [1.54, 5.98, 53.44], [4.3, 5.98, 53.33], [4.29, 8.58, 51.93], [1.53, 8.6, 51.86], [3.79, 6.89, 51.91], [2.07, 6.86, 51.89], [4.31, 6.03, 50.5], [1.56, 5.99, 50.47], [3.77, 4.28, 50.49], [2.06, 4.32, 50.46], [2.06, 6.9, 49.07], [3.78, 6.86, 49.05], [1.55, 8.57, 49.06], [4.31, 8.63, 49.03], [2.07, 4.26, 47.64], [3.79, 4.31, 47.6], [1.53, 6.02, 47.62], [4.29, 5.99, 47.59], [4.3, 8.57, 46.19], [1.53, 8.61, 46.17], [3.79, 6.9, 46.2], [2.07, 6.85, 46.16], [4.31, 6.04, 44.77], [1.56, 5.99, 44.73], [3.77, 4.28, 44.74], [2.06, 4.32, 44.72], [2.06, 6.9, 43.32], [3.78, 6.86, 43.3], [1.55, 8.58, 43.31], [4.31, 8.61, 43.29], [2.07, 4.27, 41.89], [3.79, 4.31, 41.86], [1.53, 6.01, 41.9], [4.3, 5.99, 41.85], [4.31, 8.56, 40.44], [1.54, 8.56, 40.33], [3.8, 6.89, 40.41], [2.08, 6.87, 40.37], [4.33, 5.96, 39.06], [1.49, 5.75, 39.2], [3.68, 4.4, 39.19], [2.13, 4.26, 38.99], [2.13, 1.68, 54.78], [3.67, 1.83, 54.56], [1.47, 3.15, 54.53], [4.32, 3.38, 54.71], [2.07, 14.62, 53.39], [3.8, 14.65, 53.36], [1.54, 0.81, 53.44], [4.3, 0.81, 53.33], [4.29, 3.41, 51.93], [1.53, 3.43, 51.86], [3.79, 1.72, 51.91], [2.07, 1.69, 51.89], [4.31, 0.86, 50.5], [1.56, 0.82, 50.47], [3.77, 14.62, 50.49], [2.06, 14.66, 50.46], [2.06, 1.73, 49.07], [3.78, 1.69, 49.05], [1.55, 3.4, 49.06], [4.31, 3.46, 49.03], [2.07, 14.6, 47.64], [3.79, 14.65, 47.6], [1.53, 0.85, 47.62], [4.29, 0.82, 47.59], [4.3, 3.4, 46.19], [1.53, 3.44, 46.17], [3.79, 1.73, 46.2], [2.07, 1.68, 46.16], [4.31, 0.87, 44.77], [1.56, 0.82, 44.73], [3.77, 14.62, 44.74], [2.06, 14.66, 44.72], [2.06, 1.74, 43.33], [3.78, 1.7, 43.31], [1.55, 3.42, 43.31], [4.3, 3.45, 43.29], [2.07, 14.61, 41.91], [3.79, 14.65, 41.88], [1.53, 0.85, 41.92], [4.3, 0.82, 41.86], [4.31, 3.39, 40.45], [1.54, 3.4, 40.34], [3.8, 1.73, 40.43], [2.07, 1.7, 40.4], [4.33, 0.79, 39.08], [1.48, 0.57, 39.26], [3.68, 14.74, 39.23], [2.13, 14.61, 39.03], [2.13, 12.02, 54.78], [3.67, 12.17, 54.56], [1.47, 13.49, 54.53], [4.32, 13.72, 54.71], [2.07, 9.45, 53.39], [3.8, 9.48, 53.36], [1.54, 11.14, 53.44], [4.3, 11.15, 53.33], [4.29, 13.74, 51.93], [1.53, 13.77, 51.86], [3.79, 12.06, 51.91], [2.07, 12.03, 51.89], [4.31, 11.2, 50.5], [1.56, 11.16, 50.47], [3.77, 9.45, 50.49], [2.06, 9.49, 50.46], [2.06, 12.07, 49.07], [3.78, 12.03, 49.05], [1.55, 13.74, 49.06], [4.31, 13.8, 49.03], [2.07, 9.43, 47.64], [3.79, 9.48, 47.6], [1.53, 11.19, 47.62], [4.29, 11.16, 47.59], [4.3, 13.74, 46.19], [1.53, 13.78, 46.17], [3.79, 12.07, 46.2], [2.07, 12.02, 46.16], [4.31, 11.21, 44.77], [1.56, 11.16, 44.73], [3.77, 9.45, 44.74], [2.06, 9.49, 44.72], [2.06, 12.07, 43.33], [3.78, 12.03, 43.31], [1.55, 13.75, 43.32], [4.3, 13.78, 43.3], [2.07, 9.44, 41.89], [3.79, 9.47, 41.87], [1.53, 11.18, 41.92], [4.3, 11.16, 41.87], [4.31, 13.73, 40.47], [1.54, 13.74, 40.37], [3.8, 12.07, 40.44], [2.08, 12.04, 40.41], [4.33, 11.14, 39.09], [1.48, 10.92, 39.25], [3.68, 9.58, 39.2], [2.13, 9.45, 38.99]], "largest_force_eV_per_A": 0.041}, "run_times": ["structure search with the learned potential PET-MAD and D3 (204 atoms): 925 s on 16 vCPUs (AMD EPYC).", "r²SCAN+rVV10 potentials and edges of a bulk crystal in our DFT code, 2 runs (5 to 16 atoms): 5 to 6 s each on 16 vCPUs (AMD EPYC).", "HSE06 band edges of a bulk crystal in our DFT code, 2 runs (5 to 16 atoms): 7 to 9 s each on 16 vCPUs (AMD EPYC).", "r²SCAN+rVV10 relaxation of a slab in our DFT code, 5 runs (60 to 204 atoms): 60 to 725 s each on 16 vCPUs (AMD EPYC, Intel Xeon).", "r²SCAN+rVV10 single point of a slab in our DFT code, 5 runs (60 to 204 atoms): 41 to 422 s each on 16 vCPUs (AMD EPYC, Intel Xeon)."]}